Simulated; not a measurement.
{"series": "Selective deposition: MoCl₅ [molybdenum pentachloride] on a layer of each inhibitor on bare cubic TaN(100), distorted", "what_changes": "the inhibitor", "about": "These values are gathered from the members' own records, and the series may have further members that aren't given here. A pair of members is compared in the methods that have both. The methods disagree on it if two put it in opposite orders, each by more than any stated margin, and it's otherwise too close to tell if one is within that margin. Signs are counted likewise. A percentage is null where the mean size is within the margin. Agreement between methods doesn't show that they're right.", "quantities": [{"quantity": "the whole precursor's adsorption energy on the full layer, in eV", "methods_and_checks": ["Plane-wave PAW DFT on slabs in the DFT code. Learned potentials proposed the structures, r²SCAN+rVV10 converged them, and any other method is a single point on those. Energies have no zero-point terms. Each member has the fastest of its searched reactions, by transition-state theory at 250 °C and 10 Pa, so the sort can change along the series. A product can fall back until its by-product leaves, or until a further step uses it up, which is assumed to take a second. An H atom that splits off an arriving molecule on a metal is assumed not to return. The layer is one packing in a small periodic cell, on an ideal slab, and a missing molecule repeats in every cell. A real layer has a range of gaps, and boundaries and dirt, and can spread aside to make room. A co-reactant can also change it, as by hydrolysing a silane's remaining ligands. So these numbers don't say whether a real film grows. No barrier in a layer has been checked against a measurement. Forty cases on layers were searched again, from another seed and with twice the effort. In r²SCAN+rVV10, 76 bound states moved by 0.06 eV on average (5% of the binding), and three were lower by 0.2 to 0.9 eV. 126 reactions' tops moved by 0.15 eV (13% of their mean distance from the gas's level): 12 were lower by 0.2 to 1.3 eV, and 14 higher by 0.2 to 1.0. So the fastest rate at 250 °C moved over a hundredfold on 17 of 75 faces. Both searches share their potentials and their rules for sites, and can miss the same path. These are calculated steps on ideal slabs, and no forecast of whether or where a film grows, even where the methods agree. A rule that we built on such steps called 22 of 50 published cases of selective deposition rightly (44%), where always saying “no selectivity” gets 25. Our TaN(100) has only three planes, which may be too few. "], "members": [{"member": "AcOH [acetic acid]", "note": "It's held by a transfer of charge, with no bond, and so this depends on its coverage.", "r²SCAN+rVV10": -2.45, "rev-vdW-DF2": -1.88, "optB88-vdW": -2.14}, {"member": "BuPO₃H₂ [butylphosphonic acid]", "note": "It's held by a transfer of charge, with no bond, and so this depends on its coverage.", "r²SCAN+rVV10": -2.2, "rev-vdW-DF2": -1.59, "optB88-vdW": -2.0}, {"member": "EtOH [ethanol]", "note": "It's held by a transfer of charge, with no bond, and so this depends on its coverage.", "r²SCAN+rVV10": -1.61, "rev-vdW-DF2": -1.21, "optB88-vdW": -1.51}, {"member": "Si(nPr)(OMe)₃ [trimethoxy(propyl)silane]", "r²SCAN+rVV10": -6.41, "rev-vdW-DF2": -5.58, "optB88-vdW": -5.72}, {"member": "SiMe₂(NMe₂)₂ [bis(dimethylamino)dimethylsilane]", "r²SCAN+rVV10": -6.14, "rev-vdW-DF2": -5.3, "optB88-vdW": -5.44}, {"member": "SiMe₃(NMe₂) [(dimethylamino)trimethylsilane]", "r²SCAN+rVV10": -6.67, "rev-vdW-DF2": -5.87, "optB88-vdW": -6.01}, {"member": "butanal", "note": "It's held by a transfer of charge, with no bond, and so this depends on its coverage.", "r²SCAN+rVV10": -1.55, "rev-vdW-DF2": -1.16, "optB88-vdW": -1.43}, {"member": "hexyne [3-hexyne]", "note": "It's held by a transfer of charge, with no bond, and so this depends on its coverage.", "r²SCAN+rVV10": -1.81, "rev-vdW-DF2": -1.41, "optB88-vdW": -1.7}, {"member": "pyridine", "note": "It's held by a transfer of charge, with no bond, and so this depends on its coverage.", "r²SCAN+rVV10": -2.57, "rev-vdW-DF2": -2.05, "optB88-vdW": -2.31}]}, {"quantity": "the energy of the fastest reaction's top on the full layer, from the reactants, in eV"}, {"quantity": "the whole precursor's adsorption energy on the layer with one molecule missing, in eV", "methods_and_checks": ["Plane-wave PAW DFT on slabs in the DFT code. Learned potentials proposed the structures, r²SCAN+rVV10 converged them, and any other method is a single point on those. Energies have no zero-point terms. Each member has the fastest of its searched reactions, by transition-state theory at 250 °C and 10 Pa, so the sort can change along the series. A product can fall back until its by-product leaves, or until a further step uses it up, which is assumed to take a second. An H atom that splits off an arriving molecule on a metal is assumed not to return. The layer is one packing in a small periodic cell, on an ideal slab, and a missing molecule repeats in every cell. A real layer has a range of gaps, and boundaries and dirt, and can spread aside to make room. A co-reactant can also change it, as by hydrolysing a silane's remaining ligands. So these numbers don't say whether a real film grows. No barrier in a layer has been checked against a measurement. Forty cases on layers were searched again, from another seed and with twice the effort. In r²SCAN+rVV10, 76 bound states moved by 0.06 eV on average (5% of the binding), and three were lower by 0.2 to 0.9 eV. 126 reactions' tops moved by 0.15 eV (13% of their mean distance from the gas's level): 12 were lower by 0.2 to 1.3 eV, and 14 higher by 0.2 to 1.0. So the fastest rate at 250 °C moved over a hundredfold on 17 of 75 faces. Both searches share their potentials and their rules for sites, and can miss the same path. These are calculated steps on ideal slabs, and no forecast of whether or where a film grows, even where the methods agree. A rule that we built on such steps called 22 of 50 published cases of selective deposition rightly (44%), where always saying “no selectivity” gets 25. Our TaN(100) has only three planes, which may be too few. "], "members": [{"member": "AcOH [acetic acid]", "r²SCAN+rVV10": -5.13, "rev-vdW-DF2": -4.17, "optB88-vdW": -4.54}, {"member": "BuPO₃H₂ [butylphosphonic acid]", "note": "It's held by a transfer of charge, with no bond, and so this depends on its coverage.", "r²SCAN+rVV10": -2.45, "rev-vdW-DF2": -1.92, "optB88-vdW": -2.28}, {"member": "EtOH [ethanol]", "note": "It's held by a transfer of charge, with no bond, and so this depends on its coverage.", "r²SCAN+rVV10": -1.82, "rev-vdW-DF2": -1.39, "optB88-vdW": -1.68}, {"member": "Si(nPr)(OMe)₃ [trimethoxy(propyl)silane]", "r²SCAN+rVV10": -7.97, "rev-vdW-DF2": -7.23, "optB88-vdW": -7.32}, {"member": "SiMe₂(NMe₂)₂ [bis(dimethylamino)dimethylsilane]", "r²SCAN+rVV10": -8.4, "rev-vdW-DF2": -7.55, "optB88-vdW": -7.72}, {"member": "SiMe₃(NMe₂) [(dimethylamino)trimethylsilane]", "r²SCAN+rVV10": -7.79, "rev-vdW-DF2": -6.98, "optB88-vdW": -7.11}, {"member": "butanal", "r²SCAN+rVV10": -4.17, "rev-vdW-DF2": -3.1, "optB88-vdW": -3.68}, {"member": "hexyne [3-hexyne]", "r²SCAN+rVV10": -6.54, "rev-vdW-DF2": -5.8, "optB88-vdW": -5.97}, {"member": "pyridine", "note": "It's held by a transfer of charge, with no bond, and so this depends on its coverage.", "r²SCAN+rVV10": -2.49, "rev-vdW-DF2": -1.95, "optB88-vdW": -2.23}]}, {"quantity": "the energy of the fastest reaction's top on the layer with one molecule missing, from the reactants, in eV"}]}